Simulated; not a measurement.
{"material": "P2₁3 PtAl(110) on C2/m BiSe₂(100)", "family": "metals on semiconductors and insulators", "design": {"substrate": "BiSe2", "film": "PtAl", "fit": 1}, "method": "One abrupt interface between two stoichiometric slabs in vacuum, at 0 K, with the film strained to the substrate. Indices are on the axes of each space group's standard setting. Each crystal was relaxed beforehand in r²SCAN+rVV10 in VASP. The learned potential PET-MAD ranked its faces and endings, and with D3 chose the arrangement, and but for magnetic metals and some other magnets set the film's thinning and inner displacements and each slab's far face, which DFT holds as they are. r²SCAN+rVV10 in our DFT code (PAW, 480 eV, dipole correction) relaxed up to 6 Å on each side of the interface, and the same atoms of each slab alone, for up to three pairs of endings. The values are those of the pair with the highest work of separation less the cost of its two cuts, which is the potential's less what the bare slabs gain in DFT. Band edges are those of the unstrained bulk crystals in HSE06, plus any spin–orbit shift, lined up by the atoms' potentials in each slab's middle, and followed to the interface along any field there. The spin–orbit shifts of BiSe₂ are HSE06's own, on that build. They're how far the whole zone's edges move, against the mean potential, when the coupling is turned on.", "check_against_measurements": {"summary": "The barriers were compared with published measurements on 249 pairs, whatever face was measured and with a pair's two barriers related by its measured gap, and were 0.45 eV off for electrons and 0.53 for holes (root mean square), with the largest misses on wide gaps. Their differences between two substrates under one metal beat predicting none, though for electrons only narrowly without the gaps of over 5 eV, but those between two metals on one substrate didn't: they were 0.44 eV off against 0.38, though 70% of those measured at 0.2 eV or more had the right sign. The works were compared with those of 62 pairs, mostly from liquid drops on ceramics or glass and then raised by 28% (the median by which the solid metals' calculated surface energies exceed their liquids' measured surface tensions), and were 0.76 J/m² too high on average, most of all on nitrides, SiC and diamond, and their differences were worse than predicting none (1.04 against 0.54 J/m²). The dipole is unchecked. Where two metals' barriers were calculated to differ by 0.65 eV or more, the measured difference was typically a third of that, so a ranking of metals is the calculation's, and may not hold in real contacts. The 25 electron barriers that were calculated at 0.6 eV or less, with 1.5 eV or more for holes, were 0.5 eV too low on average. About a fifth of the library was added after this comparison: most of its magnets, ordered alloys and semimetals, every crystal of over 24 atoms, and those with Pr, Nd or a noble gas. Eleven electron barriers with those metals, seven of them Cr's, were then 0.77 eV off, or 0.43 without Cr on BN, which was 2.2 eV too low. Three more were stopped unfinished.", "properties": {"electron barrier": {"bar": "missed, with an error in a change of substrate of 0.63 eV, against a bar of 0.40 and 1.31 for predicting no change", "least_change_taken_as_resolved": "0.65 eV"}, "hole barrier": {"bar": "missed, with an error in a change of substrate of 0.80 eV, against a bar of 0.40 and 1.71 for predicting no change", "least_change_taken_as_resolved": "0.8 eV"}}, "failed": {"a barrier's change between two metals on one substrate": "an error of 0.44 eV, against a bar of 0.40 and 0.38 for predicting no change", "work of separation": "an error in a change of 1.04 J/m², against a bar of 0.45 and 0.54 for predicting no change"}}, "known_limit": "Against measurements of liquid metals on crystals with a gap, this method's works of separation did worse than predicting no change. They are those of ideal, clean faces, and can be many times the measured ones, above all on diamond, SiC and nitrides. Our DFT code often warns that a k-mesh, which is shifted off Γ, lacks the crystal's symmetry. For 107 bulk crystals with that warning, the HSE06 gaps were within 0.1 eV of VASP's. Its effect on the slabs is untested.", "warnings": ["Nothing tests how far the two crystals would react in time, or whether this interface could be grown. Other faces, endings or oxygen contents can give very different values."], "caution": "Some of these results are doubtful; see the notes after them.", "substrate": {"formula": "BiSe2", "space_group": "C2/m", "lattice_lengths_A": [16.756, 4.162, 12.138], "face": "(100)", "cells_in_the_ending": 1, "outer_planes_before_relaxing": "BiSe, Se at 0.7 Å, Bi at 1.3 Å, Se at 1.7 Å", "on_the_relaxed_bare_face": "each element's outermost atom lies at a depth of 0.0 Å for Se and 0.6 Å for Bi", "hse06_gap_eV": 0.7, "r2scan_rvv10_gap_without_spin_orbit_coupling_eV": 1.05, "spin_orbit_coupling_included": true, "bare_ionisation_energy_eV": 5.79, "bare_electron_affinity_eV": 5.09}, "film": {"formula": "PtAl", "space_group": "P2_13", "lattice_lengths_A": [4.869, 4.869, 4.869], "face": "(110)", "cells_in_the_ending": 1, "outer_planes_before_relaxing": "Pt, PtAl at 0.7 Å, Al at 1.3 Å, Al at 1.7 Å", "on_the_relaxed_bare_face": "each element's outermost atom lies at a depth of 0.0 Å for Pt and 0.4 Å for Al", "note": "The lattice lengths are the unstrained crystal's, and the bare levels the strained film's.", "bare_work_function_eV": 4.92}, "fit": "3 cells of PtAl(110) on 2 of BiSe₂(100), with [1-11] along [010], in 101.0 Å² and 192 atoms; the film is strained by +1.8% and −1.3% in the plane and +0.0% along its normal", "values": {"electron_barrier_eV": -0.06, "hole_barrier_eV": 0.76, "work_of_separation_J_per_m2": 1.71, "shortest_distance_across_A": 2.43, "interface_dipole_eV": -0.12}, "standard_errors": {"electron_barrier_eV": 0.1, "hole_barrier_eV": 0.1, "interface_dipole_eV": 0.13, "shortest_distance_across_A": 0.04}, "definitions": {"electron_barrier_eV": "The substrate's conduction edge less the Fermi level.", "hole_barrier_eV": "The Fermi level less the substrate's valence edge.", "work_of_separation_J_per_m2": "The energy to part the interface into two relaxed slabs, with the film still strained.", "shortest_distance_across_A": "The shortest distance between an atom of the substrate and one of the film.", "interface_dipole_eV": "How far joining raises the film's levels against the substrate's, from where a common vacuum level puts them.", "standard_errors": "Rough allowances for tied endings, a field in a slab, charge in r²SCAN's bands or a semimetal's gap on the k-mesh. They aren't statistical, and leave out the method's own error."}, "search": ["the learned potential PET-MAD, with D3's dispersion, relaxed 48 placings of 3 pairs of endings, and has a work of separation of 1.77 J/m² for this one", "BiSe₂ ends, before relaxing and in one cell of its face, in BiSe, Se at 0.7 Å, Bi at 1.3 Å, Se at 1.7 Å", "PtAl ends, before relaxing and in one cell of its face, in Pt, PtAl at 0.7 Å, Al at 1.3 Å, Al at 1.7 Å", "PtAl is chiral, and the search may have laid it in either hand"], "other_endings": ["in the same DFT with PtAl ending in PtAl, Pt at 0.7 Å, Pt at 1.1 Å, PtAl at 1.7 Å, which ranks 0.10 J/m² behind: electron barrier 0.11 eV, hole barrier 0.59 eV, dipole −0.36 eV and work of separation 1.72 J/m², with a bare work function of 4.84 eV for PtAl and Al–Se nearest across (its joined cell's furthest atom, of Se, moved 2.05 Å; less sure, for a rearranged joined cell, a rearranged bare slab and the start of a reaction or of mixing)", "in the same DFT with PtAl ending in Al, PtAl at 0.6 Å, Pt at 1.3 Å, Pt at 1.7 Å, which ranks 0.14 J/m² behind: electron barrier 0.68 eV, hole barrier 0.02 eV, dipole −1.05 eV and work of separation 1.48 J/m², with a bare work function of 4.72 eV for PtAl and Al–Se nearest across (its joined cell's furthest atom, of Se, moved 1.51 Å; less sure, for charge in r²SCAN's own bands, a rearranged joined cell, a rearranged bare slab and the start of a reaction or of mixing)", "another pair of endings ties with the first, in this ranking or in the potential's alone, so its values could have come first"], "bonding": "shortest distance across 2.43 Å (Pt–Se, the film's atom first); contacts within 1.17 times their covalent radii and 0.7 Å of both atoms' shortest: Pt–Se 5.9 per nm² at 2.43–2.83 Å, Al–Se 4.0 per nm² at 2.47–2.56 Å, Pt–Bi 4.0 per nm² at 2.70–2.94 Å, Al–Bi 2.0 per nm² at 3.07–3.14 Å", "structure": {"cell_A": [[8.324, 0.0, 0.0], [0.0, 12.138, 0.0], [0.0, 0.0, 53.76]], "symbols": "Se Bi Se Bi Se Se Se Se Bi Se Bi Se Se Bi Se Bi Se Se Se Se Bi Se Bi Se Se Bi Se Bi Se Se Se Se Bi Se Bi Se Se Bi Se Bi Se Se Se Se Bi Se Bi Se Se Bi Se Bi Se Se Se Se Bi Se Bi Se Se Bi Se Bi Se Se Se Se Bi Se Bi Se Se Bi Se Bi Se Se Se Se Bi Se Bi Se Se Bi Se Bi Se Se Se Se Bi Se Bi Se Pt Pt Al Al Al Pt Al Pt Pt Pt Al Al Al Pt Al Pt Pt Pt Al Al Al Pt Al Pt Pt Pt Al Al Al Pt Al Pt Pt Pt Al Al Al Pt Al Pt Pt Pt Al Al Al Pt Al Pt Pt Pt Al Al Al Pt Al Pt Pt Pt Al Al Al Pt Al Pt Pt Pt Al Al Al Pt Al Pt Pt Pt Al Al Al Pt Al Pt Pt Pt Al Al Al Pt Al Pt Pt Pt Al Al Al Pt Al Pt", "substrate_atoms": 96, "positions_from_the_learned_potential_A": [[0.02, 0.5, 6.72], [1.55, 4.27, 7.46], [2.45, 6.6, 7.93], [2.11, 12.07, 8.51], [4.18, 9.94, 8.68], [7.75, 4.07, 9.33], [4.18, 1.92, 10.32], [0.01, 8.91, 10.83], [2.1, 6.9, 11.21], [2.04, 11.71, 11.91], [2.08, 2.25, 12.45], [0.0, 5.17, 12.6], [2.08, 8.13, 13.68], [4.16, 11.06, 13.83], [0.0, 1.59, 14.4], [0.0, 6.49, 14.99], [2.08, 4.43, 15.33], [2.08, 11.27, 15.99], [2.08, 9.09, 16.95], [2.08, 3.79, 17.61], [0.0, 1.73, 17.95], [4.16, 6.63, 18.53], [0.0, 9.29, 19.11], [2.08, 0.08, 19.26], [0.0, 3.04, 20.34], [2.08, 5.97, 20.49], [2.08, 8.64, 21.06], [2.08, 1.4, 21.65], [4.16, 11.47, 21.99], [0.0, 6.18, 22.64], [4.16, 4.0, 23.61], [0.0, 10.84, 24.26], [2.08, 8.78, 24.6], [2.08, 1.54, 25.19], [2.08, 4.2, 25.76], [0.0, 7.13, 25.91], [2.08, 10.09, 26.99], [4.16, 0.88, 27.14], [8.31, 3.55, 27.71], [8.28, 8.37, 28.3], [2.07, 6.42, 28.97], [2.04, 1.05, 29.28], [1.56, 11.0, 30.11], [1.3, 6.12, 31.21], [7.3, 4.66, 30.46], [3.23, 9.01, 32.54], [8.2, 11.32, 32.36], [0.56, 2.29, 32.16], [4.18, 0.5, 6.72], [5.72, 4.27, 7.46], [6.61, 6.6, 7.93], [6.27, 12.07, 8.51], [0.02, 9.94, 8.68], [3.59, 4.07, 9.33], [0.01, 1.92, 10.32], [4.17, 8.91, 10.83], [6.26, 6.9, 11.21], [6.21, 11.71, 11.91], [6.24, 2.25, 12.45], [4.16, 5.17, 12.6], [6.24, 8.13, 13.68], [8.32, 11.06, 13.83], [4.16, 1.59, 14.4], [4.16, 6.49, 14.99], [6.24, 4.43, 15.33], [6.24, 11.27, 15.99], [6.24, 9.09, 16.95], [6.24, 3.79, 17.61], [4.16, 1.73, 17.95], [8.32, 6.63, 18.53], [4.16, 9.29, 19.11], [6.24, 0.08, 19.26], [4.16, 3.04, 20.34], [6.24, 5.97, 20.49], [6.24, 8.64, 21.06], [6.24, 1.4, 21.65], [8.32, 11.47, 21.99], [4.16, 6.18, 22.64], [8.32, 4.0, 23.61], [4.16, 10.84, 24.26], [6.24, 8.78, 24.6], [6.24, 1.54, 25.19], [6.24, 4.2, 25.76], [4.16, 7.13, 25.91], [6.24, 10.09, 26.99], [8.32, 0.88, 27.14], [4.14, 3.53, 27.74], [4.14, 8.53, 28.26], [6.26, 6.44, 28.74], [6.2, 1.0, 29.3], [6.13, 10.94, 30.2], [5.53, 5.48, 32.46], [2.9, 3.93, 32.17], [7.5, 8.71, 32.39], [3.91, 11.67, 31.96], [5.39, 1.94, 33.23], [4.8, 4.13, 47.04], [3.23, 1.86, 46.49], [5.78, 1.83, 46.63], [1.25, 3.5, 46.05], [1.31, 0.46, 45.7], [4.91, 6.2, 44.97], [4.03, 3.63, 44.81], [4.93, 1.21, 44.19], [2.11, 2.24, 43.83], [5.98, 3.89, 43.21], [2.99, 11.99, 43.22], [4.08, 5.53, 42.54], [4.05, 2.48, 42.11], [2.14, 4.12, 41.47], [1.29, 1.63, 41.48], [2.13, 11.36, 40.83], [4.92, 4.26, 40.42], [3.2, 1.86, 39.75], [5.79, 1.85, 39.76], [1.29, 3.49, 39.1], [1.29, 0.45, 38.68], [4.89, 6.14, 38.03], [4.05, 3.66, 38.04], [4.92, 1.28, 37.36], [2.16, 2.21, 36.95], [5.97, 3.92, 36.3], [3.03, 11.99, 36.35], [4.01, 5.52, 35.58], [4.11, 2.65, 35.23], [2.12, 4.11, 34.71], [1.32, 1.55, 34.56], [2.14, 11.3, 34.07], [7.58, 0.08, 47.04], [6.01, 9.95, 46.49], [0.23, 9.93, 46.63], [4.02, 11.59, 46.05], [4.08, 8.55, 45.7], [7.69, 2.15, 44.97], [6.81, 11.72, 44.81], [7.7, 9.31, 44.19], [4.88, 10.33, 43.83], [0.43, 11.98, 43.21], [5.77, 7.94, 43.22], [6.85, 1.49, 42.54], [6.83, 10.57, 42.11], [4.91, 0.07, 41.47], [4.06, 9.72, 41.48], [4.91, 7.31, 40.83], [7.7, 0.21, 40.42], [5.97, 9.96, 39.75], [0.24, 9.94, 39.76], [4.05, 11.61, 39.12], [4.05, 8.55, 38.71], [7.69, 2.1, 38.04], [6.85, 11.75, 38.05], [7.68, 9.32, 37.42], [4.93, 10.34, 37.04], [0.4, 11.94, 36.24], [5.76, 7.92, 36.38], [6.83, 1.38, 35.68], [6.87, 10.51, 35.29], [4.99, 12.0, 34.65], [4.04, 9.66, 34.73], [4.89, 7.36, 34.07], [2.03, 8.17, 47.04], [0.46, 5.9, 46.49], [3.0, 5.88, 46.63], [6.8, 7.54, 46.05], [6.86, 4.5, 45.7], [2.14, 10.24, 44.97], [1.26, 7.68, 44.81], [2.15, 5.26, 44.19], [7.66, 6.28, 43.83], [3.2, 7.94, 43.21], [0.22, 3.89, 43.22], [1.31, 9.58, 42.54], [1.28, 6.53, 42.11], [7.69, 8.16, 41.47], [6.84, 5.68, 41.48], [7.68, 3.26, 40.83], [2.15, 8.31, 40.42], [0.42, 5.91, 39.75], [3.01, 5.9, 39.76], [6.82, 7.54, 39.12], [6.83, 4.51, 38.71], [2.13, 10.2, 38.02], [1.28, 7.7, 38.05], [2.11, 5.28, 37.42], [7.69, 6.31, 37.03], [3.17, 7.9, 36.32], [0.21, 3.9, 36.39], [1.26, 9.45, 35.62], [1.31, 6.52, 35.22], [7.7, 8.04, 34.72], [6.75, 5.64, 34.63], [7.65, 3.18, 34.14]], "relaxed_positions_A": [[0.02, 0.5, 6.72], [1.55, 4.27, 7.46], [2.45, 6.6, 7.93], [2.11, 12.07, 8.51], [4.18, 9.94, 8.68], [7.75, 4.07, 9.33], [4.18, 1.92, 10.32], [0.01, 8.91, 10.83], [2.1, 6.9, 11.21], [2.04, 11.71, 11.91], [2.08, 2.25, 12.45], [0.0, 5.17, 12.6], [2.08, 8.13, 13.68], [4.16, 11.06, 13.83], [0.0, 1.59, 14.4], [0.0, 6.49, 14.99], [2.08, 4.43, 15.33], [2.08, 11.27, 15.99], [2.08, 9.09, 16.95], [2.08, 3.79, 17.61], [0.0, 1.73, 17.95], [4.16, 6.63, 18.53], [0.0, 9.29, 19.11], [2.08, 0.08, 19.26], [0.0, 3.04, 20.34], [2.08, 5.97, 20.49], [2.08, 8.64, 21.06], [2.08, 1.4, 21.65], [4.16, 11.47, 21.99], [0.0, 6.18, 22.64], [4.16, 4.0, 23.61], [0.0, 10.84, 24.26], [2.08, 8.78, 24.6], [2.08, 1.54, 25.19], [2.08, 4.2, 25.76], [0.0, 7.13, 25.91], [2.08, 10.09, 26.99], [4.16, 0.88, 27.14], [8.33, 3.56, 27.69], [8.28, 8.39, 28.3], [2.04, 6.41, 28.84], [2.05, 1.0, 29.28], [1.57, 10.97, 30.12], [1.36, 6.09, 31.11], [7.38, 4.64, 30.42], [3.68, 8.71, 32.21], [7.98, 11.27, 32.53], [0.56, 2.21, 32.21], [4.18, 0.5, 6.72], [5.72, 4.27, 7.46], [6.61, 6.6, 7.93], [6.27, 12.07, 8.51], [0.02, 9.94, 8.68], [3.59, 4.07, 9.33], [0.01, 1.92, 10.32], [4.17, 8.91, 10.83], [6.26, 6.9, 11.21], [6.21, 11.71, 11.91], [6.24, 2.25, 12.45], [4.16, 5.17, 12.6], [6.24, 8.13, 13.68], [8.32, 11.06, 13.83], [4.16, 1.59, 14.4], [4.16, 6.49, 14.99], [6.24, 4.43, 15.33], [6.24, 11.27, 15.99], [6.24, 9.09, 16.95], [6.24, 3.79, 17.61], [4.16, 1.73, 17.95], [8.32, 6.63, 18.53], [4.16, 9.29, 19.11], [6.24, 0.08, 19.26], [4.16, 3.04, 20.34], [6.24, 5.97, 20.49], [6.24, 8.64, 21.06], [6.24, 1.4, 21.65], [8.32, 11.47, 21.99], [4.16, 6.18, 22.64], [8.32, 4.0, 23.61], [4.16, 10.84, 24.26], [6.24, 8.78, 24.6], [6.24, 1.54, 25.19], [6.24, 4.2, 25.76], [4.16, 7.13, 25.91], [6.24, 10.09, 26.99], [8.32, 0.88, 27.14], [4.15, 3.54, 27.73], [4.13, 8.52, 28.28], [6.27, 6.43, 28.74], [6.23, 1.1, 29.28], [6.25, 11.05, 30.17], [5.68, 5.39, 32.49], [2.95, 3.86, 32.2], [7.79, 8.61, 32.36], [3.83, 11.45, 31.96], [5.23, 1.93, 33.19], [4.78, 4.19, 47.04], [3.21, 1.92, 46.5], [5.76, 1.89, 46.63], [1.23, 3.56, 46.06], [1.29, 0.52, 45.71], [4.9, 6.26, 44.98], [4.01, 3.69, 44.82], [4.91, 1.27, 44.2], [2.09, 2.3, 43.84], [5.96, 3.95, 43.22], [2.98, 12.05, 43.23], [4.06, 5.59, 42.55], [4.04, 2.54, 42.12], [2.12, 4.18, 41.48], [1.27, 1.69, 41.48], [2.12, 11.41, 40.84], [4.9, 4.32, 40.42], [3.18, 1.92, 39.75], [5.77, 1.91, 39.77], [1.26, 3.56, 39.12], [1.26, 0.52, 38.69], [4.88, 6.21, 38.05], [4.04, 3.72, 38.05], [4.87, 1.31, 37.38], [2.14, 2.3, 36.97], [5.94, 3.94, 36.33], [3.01, 12.06, 36.38], [4.05, 5.58, 35.63], [4.07, 2.69, 35.24], [2.13, 4.22, 34.74], [1.17, 1.73, 34.65], [2.06, 11.47, 34.14], [7.56, 0.14, 47.04], [5.99, 10.01, 46.5], [0.21, 9.98, 46.63], [4.01, 11.65, 46.06], [4.07, 8.61, 45.71], [7.67, 2.21, 44.98], [6.79, 11.78, 44.82], [7.69, 9.37, 44.2], [4.87, 10.39, 43.84], [0.41, 12.04, 43.22], [5.75, 8.0, 43.23], [6.84, 1.55, 42.55], [6.81, 10.63, 42.12], [4.89, 0.13, 41.48], [4.04, 9.78, 41.48], [4.89, 7.37, 40.84], [7.68, 0.27, 40.42], [5.96, 10.02, 39.75], [0.22, 10.0, 39.77], [4.03, 11.66, 39.12], [4.03, 8.61, 38.68], [7.67, 2.16, 38.07], [6.79, 11.79, 38.06], [7.66, 9.38, 37.42], [4.89, 10.38, 37.0], [0.34, 12.07, 36.29], [5.74, 7.97, 36.37], [6.76, 1.47, 35.69], [6.84, 10.61, 35.31], [4.93, 11.98, 34.63], [3.89, 9.65, 34.53], [4.93, 7.34, 34.04], [2.01, 8.23, 47.04], [0.44, 5.96, 46.5], [2.98, 5.94, 46.63], [6.78, 7.6, 46.06], [6.84, 4.56, 45.71], [2.12, 10.3, 44.98], [1.24, 7.74, 44.82], [2.14, 5.32, 44.2], [7.64, 6.34, 43.84], [3.18, 8.0, 43.22], [0.2, 3.95, 43.23], [1.29, 9.64, 42.55], [1.26, 6.59, 42.12], [7.67, 8.22, 41.48], [6.82, 5.74, 41.48], [7.66, 3.32, 40.84], [2.13, 8.37, 40.42], [0.41, 5.97, 39.75], [2.99, 5.95, 39.77], [6.8, 7.62, 39.14], [6.81, 4.56, 38.71], [2.11, 10.28, 38.03], [1.28, 7.76, 38.05], [2.09, 5.34, 37.42], [7.68, 6.38, 37.06], [3.12, 7.99, 36.25], [0.18, 3.96, 36.38], [1.24, 9.59, 35.65], [1.28, 6.58, 35.23], [7.71, 8.13, 34.74], [6.76, 5.69, 34.72], [7.56, 3.26, 34.1]], "largest_force_eV_per_A": 0.062}, "notes_on_the_results": {"warnings": ["A negative barrier's size isn't reliable, since the edges were corrected after the charge had settled, and the k-mesh misses the band's extremum. It means that there is little or no barrier, and that the other is about the gap.", "The joined cell has rearranged, moving an atom of Se in BiSe₂ by 1.7 Å, and another search could end elsewhere.", "The crystals have begun to react or mix, and the values include that. These atoms have lost at least half of their shortest bonds to their own crystal, and are bonded to the other: 1 Se of BiSe₂ (from Se to Al).", "Alone, the slab of BiSe₂ has rearranged, moving an atom of Se by 2.2 Å. Its bare levels are that slab's, and the work is measured against it.", "The comparison with measurements had no search of the whole zone, and took every spin–orbit shift from r²SCAN, so it doesn't test how the edges of BiSe₂ are found here."]}, "run_times": ["structure search with the learned potential PET-MAD and D3 (192 atoms): 408 s on 16 vCPUs (Intel Xeon).", "r²SCAN+rVV10 potentials and edges of a bulk crystal in our DFT code (12 atoms): 14 s on 16 vCPUs (AMD EPYC).", "HSE06 band edges of a bulk crystal in our DFT code (12 atoms): 15 s on 16 vCPUs (AMD EPYC).", "r²SCAN+rVV10 relaxation of a slab in our DFT code, 7 runs (96 to 192 atoms): 79 to 1,213 s each on 16 vCPUs (AMD EPYC, Intel Xeon).", "r²SCAN+rVV10 single point of a slab in our DFT code, 3 runs (192 atoms): 302 to 376 s each on 60 vCPUs (AMD EPYC).", "r²SCAN+rVV10 single point of a slab in our DFT code, 4 runs (96 atoms): 101 to 442 s each on 16 vCPUs (AMD EPYC, Intel Xeon).", "HSE06 band edges of BiSe₂, at listed points and over the zone, in our DFT code (12 atoms): 23 s on 16 vCPUs (AMD EPYC).", "HSE06 band edges of BiSe₂ over the zone, without and with spin–orbit coupling, each started from r²SCAN, in our DFT code (12 atoms): 514 s on 16 vCPUs (Intel Xeon)."]}